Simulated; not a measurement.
{"material": "Pm-3m ScPt₃(111) on P4₂/mnm MnF₂(101)", "family": "metals on semiconductors and insulators", "design": {"substrate": "MnF2", "film": "ScPt3", "fit": 1}, "method": "One abrupt interface between two stoichiometric slabs in vacuum, at 0 K, with the film strained to the substrate. Indices are on the axes of each space group's standard setting. Each crystal was relaxed beforehand in r²SCAN+rVV10 in VASP. The learned potential PET-MAD ranked its faces and endings, and with D3 chose the arrangement, and but for magnetic metals and some other magnets set the film's thinning and inner displacements and each slab's far face, which DFT holds as they are. r²SCAN+rVV10 in our DFT code (PAW, 480 eV, dipole correction) relaxed up to 6 Å on each side of the interface, and the same atoms of each slab alone, for up to three pairs of endings. The values are those of the pair with the highest work of separation less the cost of its two cuts, which is the potential's less what the bare slabs gain in DFT. Band edges are those of the unstrained bulk crystals in HSE06, plus any spin–orbit shift from r²SCAN in VASP, lined up by the atoms' potentials in each slab's middle, and followed to the interface along any field there.", "check_against_measurements": {"summary": "The barriers were compared with published measurements on 249 pairs, whatever face was measured and with a pair's two barriers related by its measured gap, and were 0.45 eV off for electrons and 0.53 for holes (root mean square), with the largest misses on wide gaps. Their differences between two substrates under one metal beat predicting none, though for electrons only narrowly without the gaps of over 5 eV, but those between two metals on one substrate didn't: they were 0.44 eV off against 0.38, though 70% of those measured at 0.2 eV or more had the right sign. The works were compared with those of 62 pairs, mostly from liquid drops on ceramics or glass and then raised by 28% (the median by which the solid metals' calculated surface energies exceed their liquids' measured surface tensions), and were 0.76 J/m² too high on average, most of all on nitrides, SiC and diamond, and their differences were worse than predicting none (1.04 against 0.54 J/m²). The dipole is unchecked. Where two metals' barriers were calculated to differ by 0.65 eV or more, the measured difference was typically a third of that, so a ranking of metals is the calculation's, and may not hold in real contacts. The 25 electron barriers that were calculated at 0.6 eV or less, with 1.5 eV or more for holes, were 0.5 eV too low on average. About a fifth of the library was added after this comparison: most of its magnets, ordered alloys and semimetals, every crystal of over 24 atoms, and those with Pr, Nd or a noble gas. Eleven electron barriers with those metals, seven of them Cr's, were then 0.77 eV off, or 0.43 without Cr on BN, which was 2.2 eV too low. Three more were stopped unfinished.", "properties": {"electron barrier": {"bar": "missed, with an error in a change of substrate of 0.63 eV, against a bar of 0.40 and 1.31 for predicting no change", "least_change_taken_as_resolved": "0.65 eV"}, "hole barrier": {"bar": "missed, with an error in a change of substrate of 0.80 eV, against a bar of 0.40 and 1.71 for predicting no change", "least_change_taken_as_resolved": "0.8 eV"}}, "failed": {"a barrier's change between two metals on one substrate": "an error of 0.44 eV, against a bar of 0.40 and 0.38 for predicting no change", "work of separation": "an error in a change of 1.04 J/m², against a bar of 0.45 and 0.54 for predicting no change"}}, "known_limit": "Against measurements of liquid metals on crystals with a gap, this method's works of separation did worse than predicting no change. They are those of ideal, clean faces, and can be many times the measured ones, above all on diamond, SiC and nitrides.", "warnings": ["HSE06 can miss a magnet's gap by over 1 eV. It makes those of iron(III)'s and chromium(III)'s oxides too wide, and those of manganese(II)'s compounds too narrow.", "Nothing tests how far the two crystals would react in time, or whether this interface could be grown. Other faces, endings or oxygen contents can give very different values."], "substrate": {"formula": "MnF2", "space_group": "P4_2/mnm", "lattice_lengths_A": [4.835, 4.835, 3.29], "face": "(101)", "cells_in_the_ending": 1, "outer_planes_before_relaxing": "F₂, Mn₂ at 0.8 Å, F₂ at 1.7 Å, F₂ at 2.7 Å", "on_the_relaxed_bare_face": "each element's outermost atom lies at a depth of 0.0 Å for F and 0.8 Å for Mn", "space_group_note": "The group is that without the spins. The cell was relaxed in a magnetic order of lower symmetry.", "hse06_gap_eV": 4.82, "r2scan_rvv10_gap_without_spin_orbit_coupling_eV": 2.88, "spin_orbit_coupling_included": false, "bare_ionisation_energy_eV": 7.04, "bare_electron_affinity_eV": 2.23}, "film": {"formula": "ScPt3", "space_group": "Pm-3m", "lattice_lengths_A": [3.973, 3.973, 3.973], "face": "(111)", "cells_in_the_ending": 1, "outer_planes_before_relaxing": "ScPt₃, ScPt₃ at 2.3 Å", "on_the_relaxed_bare_face": "each element's outermost atom lies at a depth of 0.0 Å for Sc and 0.0 Å for Pt", "note": "The lattice lengths are the unstrained crystal's, and the bare levels the strained film's.", "bare_work_function_eV": 4.87}, "fit": "2 cells of ScPt₃(111) on 2 of MnF₂(101), with [10-1] along [10-1], in 56.6 Å² and 132 atoms; the film is strained by +4.1% and −0.6% in the plane and −1.0% along its normal", "values": {"electron_barrier_eV": 2.82, "hole_barrier_eV": 2.0, "work_of_separation_J_per_m2": 1.46, "shortest_distance_across_A": 2.01, "interface_dipole_eV": -0.18}, "standard_errors": {}, "definitions": {"electron_barrier_eV": "The substrate's conduction edge less the Fermi level.", "hole_barrier_eV": "The Fermi level less the substrate's valence edge.", "work_of_separation_J_per_m2": "The energy to part the interface into two relaxed slabs, with the film still strained.", "shortest_distance_across_A": "The shortest distance between an atom of the substrate and one of the film.", "interface_dipole_eV": "How far joining raises the film's levels against the substrate's, from where a common vacuum level puts them."}, "search": ["the learned potential PET-MAD, with D3's dispersion, relaxed 32 placings, and has a work of separation of 1.63 J/m² for this one", "MnF₂ ends, before relaxing and in one cell of its face, in F₂, Mn₂ at 0.8 Å, F₂ at 1.7 Å, F₂ at 2.7 Å", "ScPt₃ ends, before relaxing and in one cell of its face, in ScPt₃, ScPt₃ at 2.3 Å", "the potential has no spin, and was given Zn in place of Mn", "in the search, magnetic MnF₂ kept its bulk's structure throughout"], "other_endings": [], "bonding": "shortest distance across 2.01 Å (Sc–F, the film's atom first); contacts within 1.17 times their covalent radii and 0.7 Å of both atoms' shortest: Sc–F 3.5 per nm² at 2.01–2.02 Å, Pt–Mn 7.1 per nm² at 2.79–2.82 Å", "magnetism": ["bulk MnF₂ is antiferromagnetic, with 4.6 µB on Mn, which came lowest from 7 collinear starts in VASP's r²SCAN before it was relaxed, by 15 meV for each magnetic atom; longer and non-collinear orders weren't tried, and the real crystal's may differ", "in our DFT code's spheres, which differ from VASP's, its magnetic atoms nearest the interface have 4.0 µB on Mn, against 4.1 µB on Mn at the bare face; inside the slab they have 4.2 µB on Mn", "MnF₂'s cells are counted as magnetic ones, and its slab's moments needn't cancel", "with spins started as in the bulk, the joined cell has 0.0 µB, and its parts 0.0"], "moments_of_the_structures_atoms_bohr_magnetons": [0.0, -0.0, 4.17, -4.17, -0.03, 0.03, -0.03, 0.03, 4.2, -4.2, -0.03, 0.03, -0.03, 0.03, 4.2, -4.2, -0.03, 0.03, -0.03, 0.03, 4.2, -4.2, -0.03, 0.03, -0.03, 0.03, 4.2, -4.2, -0.03, 0.03, -0.03, 0.03, 4.2, -4.2, -0.02, 0.03, -0.02, 0.03, 4.0, -4.0, -0.0, 0.0, 0.0, -0.0, 4.17, -4.17, -0.03, 0.03, -0.03, 0.03, 4.2, -4.2, -0.03, 0.03, -0.03, 0.03, 4.2, -4.2, -0.03, 0.03, -0.03, 0.03, 4.2, -4.2, -0.03, 0.03, -0.03, 0.03, 4.2, -4.2, -0.03, 0.03, -0.03, 0.03, 4.21, -4.21, -0.03, 0.03, -0.02, 0.02, 4.0, -3.99, -0.0, 0.0, -0.0, 0.0, -0.0, -0.0, -0.0, 0.01, -0.0, -0.01, -0.0, -0.0, -0.01, 0.01, -0.0, 0.0, 0.0, -0.0, 0.01, 0.02, -0.01, -0.01, 0.0, -0.0, -0.0, 0.01, -0.0, -0.0, -0.0, 0.0, -0.0, -0.0, 0.0, 0.01, -0.0, 0.01, -0.01, -0.0, -0.0, -0.0, 0.0, 0.0, 0.0, -0.01, -0.01, 0.01, -0.0, 0.0, -0.01, -0.0], "structure": {"cell_A": [[0.0, 5.848, 0.0], [-9.671, 0.0, 0.0], [0.0, 0.0, 44.8]], "symbols": "F F Mn Mn F F F F Mn Mn F F F F Mn Mn F F F F Mn Mn F F F F Mn Mn F F F F Mn Mn F F F F Mn Mn F F F F Mn Mn F F F F Mn Mn F F F F Mn Mn F F F F Mn Mn F F F F Mn Mn F F F F Mn Mn F F F F Mn Mn F F Sc Pt Pt Pt Sc Pt Pt Pt Sc Pt Pt Pt Sc Pt Pt Pt Sc Pt Pt Pt Sc Pt Pt Pt Sc Pt Pt Pt Sc Pt Pt Pt Sc Pt Pt Pt Sc Pt Pt Pt Sc Pt Pt Pt Sc Pt Pt Pt", "substrate_atoms": 84, "positions_from_the_learned_potential_A": [[-3.37, 4.04, 6.75], [-3.89, 1.11, 6.75], [-0.0, 5.25, 7.58], [-2.42, 2.33, 7.58], [-1.47, 0.62, 8.41], [-0.95, 3.55, 8.41], [-3.37, 2.19, 9.47], [-3.89, 5.11, 9.47], [-0.0, 3.4, 10.3], [-2.42, 0.48, 10.3], [-1.47, 4.62, 11.13], [-0.95, 1.69, 11.13], [-3.37, 0.34, 12.19], [-3.89, 3.26, 12.19], [0.0, 1.55, 13.02], [-2.42, 4.48, 13.02], [-1.47, 2.77, 13.85], [-0.95, 5.69, 13.85], [-3.37, 4.34, 14.91], [-3.89, 1.41, 14.91], [0.0, 5.55, 15.74], [-2.42, 2.63, 15.74], [-1.47, 0.92, 16.57], [-0.95, 3.84, 16.57], [-3.37, 2.49, 17.63], [-3.89, 5.41, 17.63], [0.0, 3.7, 18.46], [-2.42, 0.78, 18.46], [-1.47, 4.92, 19.29], [-0.95, 1.99, 19.29], [-3.37, 0.64, 20.35], [-3.89, 3.56, 20.35], [0.0, 1.85, 21.18], [-2.42, 4.77, 21.18], [-1.47, 3.07, 22.01], [-0.95, 0.14, 22.01], [-3.37, 4.63, 23.07], [-3.89, 1.71, 23.07], [-4.84, -0.0, 23.9], [-2.42, 2.92, 23.9], [-1.47, 1.22, 24.73], [-0.95, 4.14, 24.73], [-8.2, 4.04, 6.75], [-8.72, 1.11, 6.75], [-4.84, 5.25, 7.58], [-7.25, 2.33, 7.58], [-6.31, 0.62, 8.41], [-5.78, 3.55, 8.41], [-8.2, 2.19, 9.47], [-8.72, 5.11, 9.47], [-4.84, 3.4, 10.3], [-7.25, 0.48, 10.3], [-6.31, 4.62, 11.13], [-5.78, 1.69, 11.13], [-8.2, 0.34, 12.19], [-8.72, 3.26, 12.19], [-4.84, 1.55, 13.02], [-7.25, 4.48, 13.02], [-6.31, 2.77, 13.85], [-5.78, 5.69, 13.85], [-8.2, 4.34, 14.91], [-8.72, 1.41, 14.91], [-4.84, 5.55, 15.74], [-7.25, 2.63, 15.74], [-6.31, 0.92, 16.57], [-5.78, 3.84, 16.57], [-8.2, 2.49, 17.63], [-8.72, 5.41, 17.63], [-4.84, 3.7, 18.46], [-7.25, 0.78, 18.46], [-6.31, 4.92, 19.29], [-5.78, 1.99, 19.29], [-8.2, 0.64, 20.35], [-8.72, 3.56, 20.35], [-4.84, 1.85, 21.18], [-7.25, 4.77, 21.18], [-6.31, 3.07, 22.01], [-5.78, 0.14, 22.01], [-8.2, 4.63, 23.07], [-8.72, 1.71, 23.07], [0.0, 0.0, 23.9], [-7.25, 2.92, 23.9], [-6.31, 1.22, 24.73], [-5.78, 4.14, 24.73], [-4.56, 1.4, 38.05], [-2.17, 2.92, 38.02], [-4.54, 4.33, 38.02], [-2.17, 5.73, 38.03], [-2.94, 4.32, 35.81], [-5.34, 2.85, 35.78], [-2.92, 1.4, 35.78], [-5.35, 5.8, 35.78], [-6.13, 4.32, 33.53], [-3.71, 5.79, 33.53], [-6.13, 1.4, 33.53], [-3.71, 2.86, 33.53], [-4.52, 1.4, 31.26], [-2.1, 2.86, 31.26], [-4.52, 4.32, 31.26], [-2.1, 5.79, 31.26], [-2.88, 4.32, 28.96], [-5.29, 2.87, 29.02], [-2.88, 1.4, 29.0], [-5.29, 5.79, 29.03], [-6.03, 4.32, 26.74], [-3.65, 5.76, 26.71], [-5.99, 1.43, 26.85], [-3.54, 2.91, 26.7], [-9.39, 4.32, 38.05], [-7.0, 5.84, 38.02], [-9.38, 1.4, 38.02], [-7.0, 2.81, 38.03], [-7.78, 1.4, 35.81], [-0.51, 5.78, 35.78], [-7.76, 4.32, 35.78], [-0.51, 2.87, 35.78], [-1.29, 1.4, 33.53], [-8.55, 2.86, 33.53], [-1.29, 4.32, 33.53], [-8.55, 5.79, 33.53], [-9.35, 4.32, 31.26], [-6.94, 5.79, 31.26], [-9.35, 1.4, 31.26], [-6.94, 2.86, 31.26], [-7.72, 1.42, 28.97], [-0.47, 5.79, 29.04], [-7.71, 4.34, 29.01], [-0.45, 2.86, 29.05], [-1.2, 1.42, 26.74], [-8.4, 2.86, 26.72], [-1.13, 4.36, 26.87], [-8.48, 0.01, 26.72]], "relaxed_positions_A": [[-3.37, 4.04, 6.75], [-3.89, 1.11, 6.75], [0.0, 5.25, 7.58], [-2.42, 2.33, 7.58], [-1.47, 0.62, 8.41], [-0.95, 3.55, 8.41], [-3.37, 2.19, 9.47], [-3.89, 5.11, 9.47], [0.0, 3.4, 10.3], [-2.42, 0.48, 10.3], [-1.47, 4.62, 11.13], [-0.95, 1.69, 11.13], [-3.37, 0.34, 12.19], [-3.89, 3.26, 12.19], [0.0, 1.55, 13.02], [-2.42, 4.48, 13.02], [-1.47, 2.77, 13.85], [-0.95, 5.69, 13.85], [-3.37, 4.34, 14.91], [-3.89, 1.41, 14.91], [0.0, 5.55, 15.74], [-2.42, 2.63, 15.74], [-1.47, 0.92, 16.57], [-0.95, 3.84, 16.57], [-3.37, 2.49, 17.63], [-3.89, 5.41, 17.63], [0.0, 3.7, 18.46], [-2.42, 0.78, 18.46], [-1.47, 4.92, 19.29], [-0.95, 1.99, 19.29], [-3.33, 0.66, 20.38], [-3.92, 3.58, 20.37], [-0.06, 1.85, 21.17], [-2.38, 4.77, 21.18], [-1.61, 2.98, 21.98], [-0.87, 0.08, 22.01], [-3.39, 4.69, 23.05], [-3.87, 1.78, 23.11], [-4.7, 0.07, 23.94], [-2.54, 3.04, 23.98], [-1.39, 1.34, 24.5], [-0.91, 4.19, 24.23], [-8.2, 4.04, 6.75], [-8.72, 1.11, 6.75], [-4.84, 5.25, 7.58], [-7.25, 2.33, 7.58], [-6.31, 0.62, 8.41], [-5.78, 3.55, 8.41], [-8.2, 2.19, 9.47], [-8.72, 5.11, 9.47], [-4.84, 3.4, 10.3], [-7.25, 0.48, 10.3], [-6.31, 4.62, 11.13], [-5.78, 1.69, 11.13], [-8.2, 0.34, 12.19], [-8.72, 3.26, 12.19], [-4.84, 1.55, 13.02], [-7.25, 4.48, 13.02], [-6.31, 2.77, 13.85], [-5.78, 5.69, 13.85], [-8.2, 4.34, 14.91], [-8.72, 1.41, 14.91], [-4.84, 5.55, 15.74], [-7.25, 2.63, 15.74], [-6.31, 0.92, 16.57], [-5.78, 3.84, 16.57], [-8.2, 2.49, 17.63], [-8.72, 5.41, 17.63], [-4.84, 3.7, 18.46], [-7.25, 0.78, 18.46], [-6.31, 4.92, 19.29], [-5.78, 1.99, 19.29], [-8.18, 0.65, 20.38], [-8.75, 3.58, 20.38], [-4.85, 1.85, 21.19], [-7.2, 4.77, 21.18], [-6.38, 3.0, 22.03], [-5.64, 0.07, 21.98], [-8.14, 4.67, 23.06], [-8.78, 1.75, 23.04], [0.16, 0.03, 23.93], [-7.41, 2.91, 23.94], [-6.3, 1.25, 24.28], [-5.93, 4.27, 24.51], [-4.58, 1.42, 37.84], [-2.2, 2.93, 37.81], [-4.57, 4.35, 37.81], [-2.2, 5.75, 37.82], [-2.97, 4.34, 35.6], [-5.37, 2.87, 35.57], [-2.95, 1.42, 35.57], [-5.37, 5.82, 35.57], [-6.16, 4.34, 33.32], [-3.74, 5.81, 33.32], [-6.16, 1.42, 33.32], [-3.74, 2.88, 33.32], [-4.55, 1.42, 31.05], [-2.13, 2.88, 31.05], [-4.55, 4.34, 31.05], [-2.13, 5.81, 31.05], [-2.9, 4.34, 28.77], [-5.33, 2.88, 28.81], [-2.9, 1.41, 28.8], [-5.33, 5.81, 28.82], [-6.07, 4.35, 26.52], [-3.69, 5.79, 26.54], [-6.07, 1.43, 26.6], [-3.62, 2.91, 26.55], [-9.42, 4.34, 37.84], [-7.03, 5.86, 37.81], [-9.41, 1.42, 37.81], [-7.03, 2.83, 37.82], [-7.81, 1.42, 35.6], [-0.54, 5.79, 35.57], [-7.79, 4.34, 35.57], [-0.54, 2.89, 35.57], [-1.32, 1.42, 33.32], [-8.58, 2.88, 33.32], [-1.32, 4.34, 33.32], [-8.58, 5.81, 33.32], [-9.38, 4.34, 31.05], [-6.96, 5.81, 31.05], [-9.38, 1.42, 31.05], [-6.96, 2.88, 31.05], [-7.74, 1.43, 28.77], [-0.49, 5.8, 28.82], [-7.74, 4.36, 28.8], [-0.49, 2.88, 28.82], [-1.25, 1.42, 26.51], [-8.47, 2.88, 26.55], [-1.22, 4.34, 26.6], [-8.53, -0.01, 26.55]], "largest_force_eV_per_A": 0.058}, "run_times": ["structure search with the learned potential PET-MAD and D3 (132 atoms): 143 s on 16 vCPUs (Intel Xeon).", "r²SCAN+rVV10 potentials and edges of a bulk crystal in our DFT code (6 atoms): 6 s on 16 vCPUs (AMD EPYC).", "HSE06 band edges of a bulk crystal in our DFT code (6 atoms): 20 s on 16 vCPUs (Intel Xeon).", "r²SCAN+rVV10 relaxation of a slab in our DFT code, 3 runs (48 to 132 atoms): 56 to 3,228 s each on 16 vCPUs (AMD EPYC, Intel Xeon).", "r²SCAN+rVV10 single point of a slab in our DFT code (132 atoms): 469 s on 60 vCPUs (Intel Xeon).", "r²SCAN+rVV10 single point of a slab in our DFT code, 2 runs (48 to 84 atoms): 74 to 210 s each on 16 vCPUs (AMD EPYC, Intel Xeon)."]}